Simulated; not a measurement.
{"title": "Ordered monolayers of R–SO₃H (R = dodecyl) on bare TiN(100)", "method": "Plane-wave PAW DFT in VASP 6.6.1, at 0 K with no vibrations. rev-vdW-DF2 relaxed the structures, and r²SCAN+rVV10, optB88-vdW and BEEF-vdW are single points on those. The three vdW-DFs use VASP's recommended PAW datasets at 500 eV, and r²SCAN+rVV10 harder ones at 600 eV. The single points have real-space projectors, a dipole correction and on a metal a finer mesh of k-points than the relaxations. Smearing is Gaussian, of 0.15 eV on a metal and otherwise 0.03, and energies are extrapolated to none. At each density, rigid molecules with extended chains were packed from random starts, the learned potential PET-MAD-S with D3 relaxed and varied the best of those, and DFT relaxed the lowest few. The free molecule is the lowest of up to four conformers, with its chain extended.", "known_errors": "This kind of calculation missed our marks against measured monolayers, each of which was compared at its measured density, or else at the one with the lowest energy per molecule. For 33 layers the change of work function was off by 0.5 to 0.6 eV (69 to 87%, by the functional), mostly too negative, which is about as poor as guessing one value. Only 8 of those were measured from a clean face, and there rev-vdW-DF2 was off by 0.4 eV (56%). The tilts of 22 were off by 23° (109%), mostly too large. The thicknesses of 13 were off by 18%, and the densities of 18 by 19%, both mostly too small. The energies are unchecked. A second, harder search of 55 random layers found a packing over 0.1 eV lower for 3 of them, by up to 0.3 eV (16%). It moved their changes of work function, which depend strongly on the packing, by about 0.14 eV (12%) on average, and by up to 1.6 eV. Finer k-points moved 16 layers' energies by at most 0.02 eV (0.3% on average). The layer is a perfect crystal with at most three molecules in its cell, on a flat face. So small a cell can space the heads unevenly, which overstates a layer's crowding. A real layer has disordered chains, domains and pinholes, and may rebuild the face, as thiolates do on Cu, Ag and Au by binding adatoms. The search started from the stated form of the head, with acidic protons free to move, so another form may be lower. No barrier to forming the layer, or to its falling apart, was calculated. The energies leave out the entropy that a gas loses on binding, and any solvent, so they don't by themselves say which density forms. ", "face": {"name": "bare TiN(100)", "made": "The slab was cut from the bulk crystal, with 4 atomic layers. The lowest 2 are held at the bulk's places. It keeps the lattice constants of r²SCAN+rVV10, and was relaxed again in each layer's own cell."}, "molecule": {"formula": "C₁₂H₂₆O₃S", "smiles": "OS(=O)(=O)CCCCCCCCCCCC", "R": "dodecyl"}, "equation": "R–SO₃H → RSO₃* + ½ H₂", "notation": "* marks what is on the face, and a negative energy is downhill from the clean face and the gas. A tilt is from the face's normal, and the thickness runs from the clean face's highest atom to each molecule's highest, both other than H, and is averaged over the cell's molecules. The change of work function is that of the vacuum level over the face, against that under the slab.", "layers": [{"molecules_per_nm²": 4.48, "area_per_molecule_Å²": 22.3, "molecules_in_the_cell": 2, "k_points": "6×6", "energy_of_the_equation_per_molecule_eV": {"rev-vdW-DF2": -3.55, "r²SCAN+rVV10": -3.92, "optB88-vdW": -4.19, "BEEF-vdW": -3.02}, "energy_per_area_in_rev-vdW-DF2_eV_per_nm²": -15.9, "change_of_work_function_eV": {"rev-vdW-DF2": 0.73, "r²SCAN+rVV10": 0.91, "optB88-vdW": 0.77, "BEEF-vdW": 0.88}, "work_function_of_the_clean_slab_eV": {"rev-vdW-DF2": 3.19, "r²SCAN+rVV10": 2.78, "optB88-vdW": 3.18, "BEEF-vdW": 3.14}, "tilt_of_each_tail_degrees": [40, 40], "thickness_Å": 14.9, "gauche_bonds_within_the_cell's_tails": 0, "each_molecule's_bonds_to_the_face_Å": ["O–Ti 2.07, O–Ti 2.09", "O–Ti 2.04, O–Ti 2.10"], "packings_relaxed_with_the_potential": 80, "DFT's_other_packings_above_it_eV_per_molecule": [0.08, 0.24]}, {"molecules_per_nm²": 3.74, "area_per_molecule_Å²": 26.8, "molecules_in_the_cell": 1, "k_points": "7×10", "energy_of_the_equation_per_molecule_eV": {"rev-vdW-DF2": -3.46, "r²SCAN+rVV10": -3.87, "optB88-vdW": -4.1, "BEEF-vdW": -2.81}, "energy_per_area_in_rev-vdW-DF2_eV_per_nm²": -12.9, "change_of_work_function_eV": {"rev-vdW-DF2": 1.09, "r²SCAN+rVV10": 1.25, "optB88-vdW": 1.15, "BEEF-vdW": 1.23}, "work_function_of_the_clean_slab_eV": {"rev-vdW-DF2": 3.2, "r²SCAN+rVV10": 2.8, "optB88-vdW": 3.2, "BEEF-vdW": 3.15}, "tilt_of_each_tail_degrees": [53], "thickness_Å": 12.5, "gauche_bonds_within_the_cell's_tails": 0, "each_molecule's_bonds_to_the_face_Å": ["O–Ti 2.07, O–Ti 2.08"], "packings_relaxed_with_the_potential": 80, "DFT's_other_packings_above_it_eV_per_molecule": [0.08, 0.08]}, {"molecules_per_nm²": 3.2, "area_per_molecule_Å²": 31.2, "molecules_in_the_cell": 2, "k_points": "5×6", "energy_of_the_equation_per_molecule_eV": {"rev-vdW-DF2": -3.6, "r²SCAN+rVV10": -3.91, "optB88-vdW": -4.2, "BEEF-vdW": -3.28}, "energy_per_area_in_rev-vdW-DF2_eV_per_nm²": -11.5, "change_of_work_function_eV": {"rev-vdW-DF2": 0.93, "r²SCAN+rVV10": 1.08, "optB88-vdW": 0.97, "BEEF-vdW": 1.06}, "work_function_of_the_clean_slab_eV": {"rev-vdW-DF2": 3.18, "r²SCAN+rVV10": 2.79, "optB88-vdW": 3.19, "BEEF-vdW": 3.14}, "tilt_of_each_tail_degrees": [55, 52], "thickness_Å": 12.1, "gauche_bonds_within_the_cell's_tails": 0, "each_molecule's_bonds_to_the_face_Å": ["O–Ti 2.10, O–Ti 2.12", "O–Ti 2.09, O–Ti 2.10"], "packings_relaxed_with_the_potential": 80, "DFT's_other_packings_above_it_eV_per_molecule": [0.15, 0.22]}], "between_the_densities": {"molecules_per_nm²_with_the_lowest_energy_per_molecule": {"rev-vdW-DF2": 3.2, "r²SCAN+rVV10": 4.48, "optB88-vdW": 3.2, "BEEF-vdW": 3.2}, "one_density_is_within_0.05_eV_of_the_lowest_in_every_method": true, "energy_of_each_added_molecule_eV": {"from 3.20 to 3.74 per nm²": {"rev-vdW-DF2": -2.6, "r²SCAN+rVV10": -3.6, "optB88-vdW": -3.5, "BEEF-vdW": 0.0}, "from 3.74 to 4.48 per nm²": {"rev-vdW-DF2": -4.0, "r²SCAN+rVV10": -4.2, "optB88-vdW": -4.6, "BEEF-vdW": -4.1}}, "note": "An added molecule's energy is a small difference between two layers, which magnifies their errors several times."}, "structure_of_one_layer": {"molecules_per_nm²": 4.48, "cell_Å": [[5.799, 3.314, 0.0], [-3.314, 5.799, 0.0], [0.0, 0.0, 42.0]], "atoms_Å": ["Ti -0.41 2.07 1.00 held", "N 1.66 2.49 1.00 held", "Ti 1.66 2.49 3.11 held", "N 3.73 2.90 3.11 held", "Ti 3.75 2.89 5.24", "N 0.00 0.00 5.27", "Ti -0.01 0.00 7.38", "N 2.90 7.05 7.35", "Ti 1.24 4.56 1.00 held", "N 3.31 4.97 1.00 held", "Ti 3.31 4.97 3.11 held", "N -0.41 2.07 3.11 held", "Ti -0.43 2.08 5.22", "N 1.66 2.48 5.24", "Ti 1.66 2.49 7.23", "N -1.26 6.23 7.33", "Ti 2.90 7.04 1.00 held", "N -0.83 4.14 1.00 held", "Ti -0.83 4.14 3.11 held", "N 1.24 4.56 3.11 held", "Ti 1.24 4.58 5.22", "N 3.31 4.97 5.25", "Ti 3.32 4.98 7.35", "N 3.72 2.88 7.33", "Ti -1.24 6.21 1.00 held", "N 0.83 6.63 1.00 held", "Ti 0.83 6.63 3.11 held", "N 2.90 7.04 3.11 held", "Ti 2.90 7.04 5.24", "N -0.83 4.14 5.26", "Ti -0.84 4.15 7.37", "N -0.40 2.09 7.29", "Ti 3.73 2.90 1.00 held", "N 0.00 0.00 1.00 held", "Ti 0.00 0.00 3.11 held", "N -1.24 6.21 3.11 held", "Ti -1.25 6.19 5.23", "N 0.83 6.63 5.27", "Ti 0.83 6.61 7.39", "N 1.26 4.53 7.30", "O -0.75 4.32 9.43", "S 0.14 5.18 10.28", "O 0.79 6.25 9.45", "O 1.06 4.39 11.06", "C -0.94 6.04 11.41", "C -0.19 6.58 12.63", "C -1.08 7.56 13.41", "C -0.37 8.25 14.58", "C -1.30 9.20 15.33", "C -0.66 9.90 16.52", "C -1.62 10.82 17.27", "C -1.00 11.51 18.48", "C -1.97 12.43 19.22", "C -1.36 13.11 20.45", "C -2.33 14.05 21.16", "C -1.73 14.72 22.40", "H -1.40 6.85 10.83", "H -1.72 5.31 11.68", "H 0.72 7.10 12.30", "H 0.13 5.75 13.28", "H -1.97 7.03 13.79", "H -1.44 8.34 12.71", "H 0.03 7.49 15.28", "H 0.51 8.80 14.20", "H -2.19 8.64 15.67", "H -1.68 9.97 14.62", "H 0.22 10.49 16.19", "H -0.26 9.14 17.22", "H -2.51 10.24 17.60", "H -2.02 11.59 16.57", "H -0.61 10.75 19.18", "H -0.12 12.10 18.16", "H -2.87 11.85 19.53", "H -2.34 13.21 18.53", "H -1.02 12.33 21.17", "H -0.46 13.67 20.16", "H -2.67 14.83 20.45", "H -3.24 13.50 21.45", "H -0.83 15.30 22.15", "H -2.45 15.41 22.88", "H -1.44 13.97 23.16", "O 2.26 9.36 9.46", "S 1.02 9.79 10.20", "O 0.22 8.69 10.68", "O 0.23 10.77 9.38", "C 1.61 10.73 11.58", "C 0.49 11.45 12.33", "C 1.06 12.12 13.59", "C 0.05 12.99 14.34", "C 0.66 13.66 15.57", "C -0.31 14.58 16.32", "C 0.34 15.27 17.52", "C -0.60 16.20 18.28", "C 0.06 16.88 19.48", "C -0.87 17.81 20.25", "C -0.20 18.48 21.45", "C -1.13 19.42 22.22", "H 2.11 9.99 12.23", "H 2.36 11.44 11.19", "H -0.31 10.74 12.60", "H 0.03 12.20 11.66", "H 1.93 12.73 13.31", "H 1.44 11.34 14.27", "H -0.35 13.76 13.65", "H -0.83 12.37 14.64", "H 1.54 14.25 15.26", "H 1.04 12.88 16.26", "H -1.19 14.00 16.66", "H -0.70 15.35 15.63", "H 1.23 15.84 17.18", "H 0.73 14.50 18.22", "H -0.98 16.98 17.58", "H -1.49 15.64 18.61", "H 0.95 17.44 19.14", "H 0.44 16.09 20.17", "H -1.26 18.59 19.57", "H -1.76 17.25 20.60", "H 0.19 17.70 22.14", "H 0.69 19.04 21.10", "H -2.00 18.87 22.62", "H -0.62 19.90 23.07", "H -1.52 20.21 21.56"]}, "run_times": ["rev-vdW-DF2 relaxation of a molecule in VASP, with the learned potential PET-MAD-S choosing the steps, 3 runs (42 atoms): 428 to 532 s each on 32 vCPUs (AMD EPYC, Intel Xeon).", "single points of a molecule in VASP, in rev-vdW-DF2, optB88-vdW, BEEF-vdW (42 atoms): 502 s on 32 vCPUs (AMD EPYC).", "single points of a molecule in VASP, in r²SCAN+rVV10 (42 atoms): 347 s on 32 vCPUs (AMD EPYC).", "rev-vdW-DF2 relaxation of a molecule in VASP, with the learned potential PET-MAD-S choosing the steps (2 atoms): 160 s on 8 vCPUs (AMD EPYC).", "single points of a molecule in VASP, in rev-vdW-DF2, optB88-vdW, BEEF-vdW (2 atoms): 206 s on 8 vCPUs (AMD EPYC).", "single points of a molecule in VASP, in r²SCAN+rVV10 (2 atoms): 183 s on 8 vCPUs (AMD EPYC).", "search over packings with the learned potential PET-MAD-S and D3, 2 runs (122 to 138 atoms): 732 to 880 s each on 32 vCPUs (AMD EPYC, Intel Xeon).", "rev-vdW-DF2 relaxation in VASP, with the learned potential PET-MAD-S choosing the steps, 11 runs (56 to 138 atoms): 1,389 to 7,798 s each on 32 vCPUs (AMD EPYC, Intel Xeon).", "rev-vdW-DF2 relaxation in VASP, with the learned potential PET-MAD-S choosing the steps, 5 runs (24 to 40 atoms): 1,308 to 7,498 s each on 16 vCPUs (AMD EPYC, Intel Xeon).", "single points in VASP, in rev-vdW-DF2, optB88-vdW, BEEF-vdW, 5 runs (56 to 138 atoms): 1,997 to 5,718 s each on 32 vCPUs (AMD EPYC, Intel Xeon).", "single points in VASP, in rev-vdW-DF2, optB88-vdW, BEEF-vdW, 3 runs (24 to 40 atoms): 1,987 to 7,409 s each on 16 vCPUs (AMD EPYC).", "single points in VASP, in r²SCAN+rVV10, 6 runs (24 to 138 atoms): 3,061 to 14,943 s each on 32 vCPUs (AMD EPYC, Intel Xeon).", "single points in VASP, in rev-vdW-DF2, with spin, 3 runs (65 to 138 atoms): 884 to 3,768 s each on 32 vCPUs (AMD EPYC).", "search over packings with the learned potential PET-MAD-S and D3 (65 atoms): 398 s on 16 vCPUs (Intel Xeon)."]}